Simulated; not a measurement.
{"formula": "Rb2ScF5", "space_group": "C2/m", "property": "elastic stiffness", "method": {"name": "r²SCAN, from the stresses under strains of about 1% with the atoms relaxed, at 0 K", "program": "dft", "known_error": "In our tests of r²SCAN on semiconductors and insulators without moments, the bulk modulus was typically 6% from the measured one (167 crystals), and the shear modulus 4%, mostly too high (57)."}, "notes": ["The constants are the independent ones, in Voigt's notation, with x along a and y in the plane of a and b.", "The first three moduli are a polycrystal's, as Hill's means of Reuss's and Voigt's bounds, and they give the sound speeds and the Debye temperature. The hydrostatic bulk modulus is a single crystal's, in the limit of zero pressure. The minimum conductivity is Cahill's estimate of what vibrations alone would carry in the same solid fully disordered, at high temperature, and isn't the crystal's.", "An elastically stable crystal can still have unstable vibrations.", "The remaining notes are on the crystal's structure and ground state.", "The gap of a halide in r²SCAN is typically 25 to 35% too narrow, by our tests."], "structure": {"cell": {"a": 13.845, "b": 5.989, "c": 7.643, "beta": 119.1}, "sites": [["Rb", "4i", 0.0239, 0, 0.7535], ["Rb", "4i", 0.3331, 0, 0.7268], ["Sc", "4i", 0.3136, 0, 0.2197], ["F", "4e", 0.25, 0.25, 0], ["F", "4i", 0.1616, 0, 0.1941], ["F", "4i", 0.4415, 0, 0.1674], ["F", "8j", 0.1349, 0.2602, 0.5783]], "relaxed_in": "r²SCAN", "starting_structure": "a guess, made by putting other elements into another crystal's structure, and relaxing or resizing it with learned potentials"}, "values": {"bulk_modulus_GPa": 34.2, "shear_modulus_GPa": 19.3, "young_modulus_GPa": 48.8, "poisson_ratio": 0.26, "elastically_stable": true, "elastic_constants_GPa": {"C11": 69.8, "C12": 26.8, "C13": 17.4, "C22": 67.3, "C23": 18.5, "C33": 51.1, "C44": 20.0, "C55": 18.0, "C66": 17.9, "C15": 0.7, "C25": 2.0, "C35": -2.5, "C46": 1.7}, "density_g_per_cm3": 3.73, "hydrostatic_bulk_modulus_GPa": 33.6, "bulk_modulus_bounds_GPa": [33.6, 34.8], "shear_modulus_bounds_GPa": [19.1, 19.5], "universal_anisotropy_index": 0.14, "bulk_over_shear_modulus": 1.77, "young_moduli_along_x_y_z_GPa": [56.9, 53.7, 43.8], "linear_compressibilities_along_x_y_z_per_TPa": [7.78, 7.86, 14.1], "longitudinal_sound_speed_km_per_s": 4.01, "transverse_sound_speed_km_per_s": 2.28, "mean_sound_speed_km_per_s": 2.53, "debye_temperature_K": 291, "minimum_lattice_thermal_conductivity_W_per_m_K": 0.71}, "ground_state": {"method": "r²SCAN", "program": "dft", "energy_above_hull_meV_per_atom": 0, "magnetic_order": "none"}, "run_times": {"this_property": ["r²SCAN relaxation in a fixed cell for the elastic constants, 9 runs (16 atoms, 72 k-points): from 5 s (1 step) to 20 s (4 steps) on 16 vCPUs, summing to 1.9 min."]}}